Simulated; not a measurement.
{"formula": "FrBeF3", "space_group": "Pnma", "property": "Bader charges", "method": {"name": "r²SCAN, with Bader's analysis of the density", "program": "our DFT code", "known_error": "In our tests on over 100 crystals, our DFT code's and VASP's mean charges of an element differed by 0.01 e in the median, and by about 0.3 e at most, in perchlorates, where our DFT code's match a calculation with all the electrons."}, "notes": ["A Bader charge is not an oxidation state: in a salt it's usually smaller, and in an alloy it also counts how the atoms share the space.", "Our own script averages the atoms' charges, and gives any maximum of the density on a bond between two like atoms of a non-metal or metalloid to those atoms.", "The values leave out spin–orbit coupling.", "The remaining notes are on the crystal's structure and ground state.", "Nearly all the compounds of Fr from which the hull is built are copies of like elements' compounds, so a missing competing phase is likelier than usual.", "The gap of a halide in r²SCAN is typically 25 to 35% too narrow, by our tests.", "With spin–orbit coupling a gap in r²SCAN is usually too narrow, so it needn't be nearer the real one than the gap without."], "structure": {"cell": {"a": 4.893, "b": 6.187, "c": 12.737}, "sites": [["Fr", "4c", 0.2352, 0.25, 0.1062], ["Be", "4c", 0.3125, 0.25, 0.8196], ["F", "4c", 0.1274, 0.25, 0.7169], ["F", "8d", 0.2379, 0.5441, 0.3811]], "relaxed_in": "r²SCAN", "starting_structure": "a guess, made by putting other elements into another crystal's structure, with its cell estimated from like compounds, by learned potentials and a fit to DFT's volumes"}, "values": {"mean_charges_e": {"Fr": 0.95, "Be": 1.78, "F": -0.91}, "mean_basin_volumes_Å3": {"Fr": 40.9, "Be": 1.3, "F": 16.9}}, "ground_state": {"method": "r²SCAN", "program": "our DFT code", "energy_above_hull_meV_per_atom": 2, "magnetic_order": "none"}, "notes_on_the_results": {"notes": ["The basins leave out 4% of the cell, where the density is under 0.001 electrons per bohr³."]}, "run_times": {"this_property": ["Our DFT code, r²SCAN single point with Bader charges (20 atoms, 96 k-points): 37 s on 4 vCPUs (Intel Xeon)."]}}